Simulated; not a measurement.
{"material": "Cmcm TaB(010) on I23 Bi₁₂GeO₂₀(100)", "family": "metals on semiconductors and insulators", "design": {"substrate": "Bi12GeO20", "film": "TaB", "fit": 1}, "method": "One abrupt interface between two stoichiometric slabs in vacuum, at 0 K, with the film strained to the substrate. Indices are on the axes of each space group's standard setting. Each crystal was relaxed beforehand in r²SCAN+rVV10 in VASP. The learned potential PET-MAD ranked its faces and endings, and with D3 chose the arrangement, and but for magnetic metals and some other magnets set the film's thinning and inner displacements and each slab's far face, which DFT holds as they are. r²SCAN+rVV10 in our DFT code (PAW, 480 eV, dipole correction) relaxed up to 6 Å on each side of the interface, and the same atoms of each slab alone, for up to three pairs of endings. The values are those of the pair with the highest work of separation less the cost of its two cuts, which is the potential's less what the bare slabs gain in DFT. Band edges are those of the unstrained bulk crystals in HSE06, plus any spin–orbit shift, lined up by the atoms' potentials in each slab's middle, and followed to the interface along any field there. The spin–orbit shifts of Bi₁₂GeO₂₀ are HSE06's own, on that build. They're how far the whole zone's edges move, against the mean potential, when the coupling is turned on.", "check_against_measurements": {"summary": "The barriers were compared with published measurements on 249 pairs, whatever face was measured and with a pair's two barriers related by its measured gap, and were 0.45 eV off for electrons and 0.53 for holes (root mean square), with the largest misses on wide gaps. Their differences between two substrates under one metal beat predicting none, though for electrons only narrowly without the gaps of over 5 eV, but those between two metals on one substrate didn't: they were 0.44 eV off against 0.38, though 70% of those measured at 0.2 eV or more had the right sign. The works were compared with those of 62 pairs, mostly from liquid drops on ceramics or glass and then raised by 28% (the median by which the solid metals' calculated surface energies exceed their liquids' measured surface tensions), and were 0.76 J/m² too high on average, most of all on nitrides, SiC and diamond, and their differences were worse than predicting none (1.04 against 0.54 J/m²). The dipole is unchecked. Where two metals' barriers were calculated to differ by 0.65 eV or more, the measured difference was typically a third of that, so a ranking of metals is the calculation's, and may not hold in real contacts. The 25 electron barriers that were calculated at 0.6 eV or less, with 1.5 eV or more for holes, were 0.5 eV too low on average. About a fifth of the library was added after this comparison: most of its magnets, ordered alloys and semimetals, every crystal of over 24 atoms, and those with Pr, Nd or a noble gas. Eleven electron barriers with those metals, seven of them Cr's, were then 0.77 eV off, or 0.43 without Cr on BN, which was 2.2 eV too low. Three more were stopped unfinished.", "properties": {"electron barrier": {"bar": "missed, with an error in a change of substrate of 0.63 eV, against a bar of 0.40 and 1.31 for predicting no change", "least_change_taken_as_resolved": "0.65 eV"}, "hole barrier": {"bar": "missed, with an error in a change of substrate of 0.80 eV, against a bar of 0.40 and 1.71 for predicting no change", "least_change_taken_as_resolved": "0.8 eV"}}, "failed": {"a barrier's change between two metals on one substrate": "an error of 0.44 eV, against a bar of 0.40 and 0.38 for predicting no change", "work of separation": "an error in a change of 1.04 J/m², against a bar of 0.45 and 0.54 for predicting no change"}}, "known_limit": "Against measurements of liquid metals on crystals with a gap, this method's works of separation did worse than predicting no change. They are those of ideal, clean faces, and can be many times the measured ones, above all on diamond, SiC and nitrides.", "warnings": ["Only those faces of Bi₁₂GeO₂₀ that have small cells were tried, so it may have one of lower energy.", "Nothing tests how far the two crystals would react in time, or whether this interface could be grown. Other faces, endings or oxygen contents can give very different values."], "caution": "Some of these results are doubtful; see the notes after them.", "substrate": {"formula": "Bi12GeO20", "space_group": "I23", "lattice_lengths_A": [10.113, 10.113, 10.113], "face": "(100)", "cells_in_the_ending": 1, "outer_planes_before_relaxing": "O₂, Bi₄O₂ at 0.5 Å, O₄ at 1.2 Å, Bi₄O₂ at 1.8 Å", "on_the_relaxed_bare_face": "each element's outermost atom lies at a depth of 0.0 Å for Bi, 0.3 Å for O and 3.9 Å for Ge", "hse06_gap_eV": 3.22, "r2scan_rvv10_gap_without_spin_orbit_coupling_eV": 2.82, "spin_orbit_coupling_included": true, "bare_ionisation_energy_eV": 5.64, "bare_electron_affinity_eV": 2.42}, "film": {"formula": "TaB", "space_group": "Cmcm", "lattice_lengths_A": [3.273, 8.664, 3.15], "face": "(010)", "cells_in_the_ending": 1, "outer_planes_before_relaxing": "Ta, B at 0.7 Å, B at 1.8 Å, Ta at 2.5 Å", "on_the_relaxed_bare_face": "each element's outermost atom lies at a depth of 0.0 Å for Ta and 0.8 Å for B", "note": "The lattice lengths are the unstrained crystal's, and the bare levels the strained film's.", "bare_work_function_eV": 4.43}, "fit": "10 cells of TaB(010) on 1 of Bi₁₂GeO₂₀(100), with [10-3] along [001], in 102.3 Å² and 252 atoms; the film is strained by +1.5% and −2.3% in the plane and +0.4% along its normal", "values": {"electron_barrier_eV": 0.41, "hole_barrier_eV": 2.8, "work_of_separation_J_per_m2": 3.56, "shortest_distance_across_A": 1.87, "interface_dipole_eV": 1.6}, "standard_errors": {"electron_barrier_eV": 0.04, "hole_barrier_eV": 0.04, "interface_dipole_eV": 0.48, "shortest_distance_across_A": 0.01}, "definitions": {"electron_barrier_eV": "The substrate's conduction edge less the Fermi level.", "hole_barrier_eV": "The Fermi level less the substrate's valence edge.", "work_of_separation_J_per_m2": "The energy to part the interface into two relaxed slabs, with the film still strained.", "shortest_distance_across_A": "The shortest distance between an atom of the substrate and one of the film.", "interface_dipole_eV": "How far joining raises the film's levels against the substrate's, from where a common vacuum level puts them.", "standard_errors": "Rough allowances for tied endings, a field in a slab, charge in r²SCAN's bands or a semimetal's gap on the k-mesh. They aren't statistical, and leave out the method's own error."}, "search": ["the learned potential PET-MAD, with D3's dispersion, relaxed 128 placings of 4 pairs of endings, and has a work of separation of 3.22 J/m² for this one", "Bi₁₂GeO₂₀ ends, before relaxing and in one cell of its face, in O₂, Bi₄O₂ at 0.5 Å, O₄ at 1.2 Å, Bi₄O₂ at 1.8 Å", "TaB ends, before relaxing and in one cell of its face, in Ta, B at 0.7 Å, B at 1.8 Å, Ta at 2.5 Å"], "other_endings": ["in the same DFT with Bi₁₂GeO₂₀ ending in O₂, Bi₂GeO₄ at 1.0 Å, Bi₂ at 1.2 Å, O₂ at 2.0 Å, which ranks 0.01 J/m² behind: electron barrier 0.33 eV, hole barrier 2.89 eV, dipole +0.64 eV and work of separation 3.56 J/m², with a bare ionisation energy of 6.68 eV for Bi₁₂GeO₂₀ and Ta–O nearest across (its joined cell's furthest atom, of O, moved 3.06 Å; less sure, for a rearranged joined cell and the start of a reaction or of mixing)", "in the same DFT with TaB ending in B, Ta at 0.7 Å, Ta at 2.5 Å, which ranks 2.11 J/m² behind: electron barrier 0.73 eV, hole barrier 2.48 eV, dipole +1.74 eV and work of separation 1.24 J/m², with a bare work function of 4.90 eV for TaB and B–O nearest across (its joined cell's furthest atom, of Bi, moved 1.64 Å; less sure, for a rearranged joined cell, a rearranged bare slab and the start of a reaction or of mixing)", "another pair of endings ties with the first, in this ranking or in the potential's alone, so its values could have come first"], "bonding": "shortest distance across 1.87 Å (Ta–O, the film's atom first); contacts within 1.17 times their covalent radii and 0.7 Å of both atoms' shortest: Ta–O 10.8 per nm² at 1.87–2.25 Å, Ta–Bi 5.9 per nm² at 2.83–3.35 Å", "structure": {"cell_A": [[10.113, 0.0, 0.0], [0.0, 10.113, 0.0], [0.0, 0.0, 46.08]], "symbols": "O O Bi Bi O O Ge O O Bi Bi O O O O Bi Bi Bi Bi O O O O O O O O Bi Bi Bi Bi O O O O Bi Bi O O Ge O O Bi Bi O O O O Bi Bi Bi Bi O O O O O O O O Bi Bi Bi Bi O O O O Bi Bi O O Ge O O Bi Bi O O O O Bi Bi Bi Bi O O O O O O O O Bi Bi Bi Bi O O O O Bi Bi O O Ge O O Bi Bi O O O O Bi Bi Bi Bi O O O O O O O O Bi Bi Bi Bi O O Ta B B Ta Ta B B Ta Ta B B Ta Ta B B Ta Ta B B Ta Ta B B Ta Ta B B Ta Ta B B Ta Ta B B Ta Ta B B Ta Ta B B Ta Ta B B Ta Ta B B Ta Ta B B Ta Ta B B Ta Ta B B Ta Ta B B Ta Ta B B Ta Ta B B Ta Ta B B Ta Ta B B Ta Ta B B Ta Ta B B Ta Ta B B Ta Ta B B Ta Ta B B Ta Ta B B Ta Ta B B Ta Ta B B Ta Ta B B Ta", "substrate_atoms": 132, "positions_from_the_learned_potential_A": [[8.97, 1.0, 6.66], [1.14, 9.11, 6.66], [8.58, 6.89, 7.88], [1.54, 3.21, 7.88], [6.22, 2.24, 7.56], [3.9, 7.87, 7.56], [0.0, 10.11, 7.5], [3.36, 2.31, 8.07], [6.75, 7.79, 8.06], [1.97, 7.25, 7.49], [8.15, 2.86, 7.5], [9.19, 9.02, 8.57], [0.92, 1.1, 8.57], [2.46, 5.1, 8.73], [7.65, 5.0, 8.73], [3.31, 10.02, 9.19], [6.8, 0.09, 9.19], [4.95, 3.21, 9.14], [5.17, 6.89, 9.14], [1.92, 8.06, 9.47], [8.2, 2.05, 9.48], [9.6, 6.61, 9.81], [0.51, 3.51, 9.81], [4.98, 8.79, 10.06], [5.13, 1.32, 10.06], [6.86, 6.84, 10.77], [3.25, 3.27, 10.77], [9.95, 1.7, 10.74], [0.16, 8.41, 10.74], [8.11, 5.15, 10.79], [2.0, 4.96, 10.79], [7.62, 9.94, 11.14], [2.49, 0.17, 11.14], [3.97, 6.05, 11.55], [6.15, 4.06, 11.55], [3.29, 1.82, 12.39], [6.83, 8.29, 12.39], [1.35, 7.56, 12.42], [8.76, 2.56, 12.42], [5.06, 5.06, 12.54], [8.76, 7.56, 12.67], [1.35, 2.56, 12.67], [6.83, 1.82, 12.7], [3.29, 8.29, 12.7], [4.03, 4.03, 13.57], [6.08, 6.08, 13.57], [7.61, 0.12, 13.89], [2.5, 9.99, 13.89], [8.29, 4.9, 14.31], [1.82, 5.21, 14.31], [9.96, 8.34, 14.37], [0.15, 1.77, 14.37], [7.04, 3.08, 14.52], [3.08, 7.04, 14.52], [4.93, 1.35, 15.04], [5.18, 8.76, 15.04], [9.99, 3.71, 15.1], [0.12, 6.4, 15.1], [1.98, 1.98, 15.62], [8.13, 8.13, 15.62], [4.9, 6.83, 15.77], [5.21, 3.29, 15.77], [3.23, 0.15, 15.83], [6.88, 9.96, 15.83], [2.56, 4.93, 16.25], [7.56, 5.18, 16.25], [9.09, 1.02, 16.58], [1.02, 9.09, 16.58], [8.34, 6.88, 17.45], [1.77, 3.23, 17.45], [6.4, 2.5, 17.48], [3.71, 7.61, 17.48], [0.0, 0.0, 17.6], [3.71, 2.5, 17.72], [6.4, 7.61, 17.72], [1.77, 6.88, 17.75], [8.34, 3.23, 17.75], [9.09, 9.09, 18.62], [1.02, 1.02, 18.62], [2.56, 5.18, 18.95], [7.56, 4.93, 18.95], [3.23, 9.96, 19.37], [6.88, 0.15, 19.37], [4.9, 3.29, 19.42], [5.21, 6.83, 19.42], [1.98, 8.13, 19.58], [8.13, 1.98, 19.58], [9.99, 6.4, 20.1], [0.12, 3.71, 20.1], [4.93, 8.76, 20.16], [5.18, 1.35, 20.16], [7.04, 7.04, 20.68], [3.08, 3.08, 20.68], [9.96, 1.77, 20.83], [0.15, 8.34, 20.83], [8.29, 5.21, 20.89], [1.82, 4.9, 20.89], [7.6, 9.91, 21.34], [2.42, 0.13, 21.28], [4.24, 6.05, 21.52], [5.88, 3.73, 21.85], [3.28, 1.79, 22.57], [6.86, 8.19, 22.45], [1.29, 7.58, 22.58], [8.68, 2.79, 22.3], [5.01, 5.03, 22.73], [8.73, 7.5, 23.0], [1.36, 2.31, 23.25], [6.85, 1.99, 22.75], [3.32, 8.17, 22.55], [3.6, 4.3, 23.5], [6.36, 5.87, 23.51], [9.54, 0.03, 23.9], [1.15, 9.95, 26.18], [8.24, 4.93, 24.58], [2.18, 5.43, 24.81], [0.08, 8.28, 24.5], [0.23, 1.65, 25.03], [7.2, 3.1, 24.58], [3.44, 6.99, 24.37], [4.3, 1.94, 24.78], [2.95, 9.87, 23.87], [9.88, 4.35, 26.27], [1.88, 6.95, 26.73], [2.09, 2.03, 26.72], [9.18, 7.82, 26.75], [5.46, 7.44, 26.31], [5.2, 3.63, 25.84], [3.53, 0.28, 25.82], [6.92, 0.51, 26.24], [3.12, 4.72, 26.65], [7.27, 5.22, 26.38], [0.06, 0.84, 39.42], [1.07, 8.93, 38.65], [9.67, 9.44, 37.67], [0.57, 7.42, 36.92], [9.67, 9.44, 35.11], [0.57, 7.42, 34.38], [0.06, 0.84, 33.33], [1.07, 8.93, 32.6], [0.07, 0.84, 30.8], [1.07, 8.93, 29.99], [9.7, 9.47, 29.06], [0.54, 7.41, 28.09], [9.16, 7.92, 39.42], [0.06, 5.9, 38.65], [8.66, 6.4, 37.67], [9.67, 4.38, 36.92], [8.66, 6.4, 35.11], [9.67, 4.38, 34.38], [9.16, 7.92, 33.33], [0.06, 5.9, 32.6], [9.17, 7.91, 30.77], [0.05, 5.89, 30.02], [8.67, 6.35, 29.08], [9.68, 4.33, 28.13], [8.15, 4.89, 39.42], [9.16, 2.86, 38.65], [7.65, 3.37, 37.67], [8.66, 1.35, 36.92], [7.64, 3.37, 35.11], [8.66, 1.35, 34.38], [8.15, 4.89, 33.33], [9.16, 2.86, 32.61], [8.15, 4.89, 30.8], [9.17, 2.88, 30.09], [7.67, 3.36, 29.06], [8.67, 1.35, 28.35], [7.14, 1.85, 39.42], [8.15, 9.94, 38.65], [6.63, 0.34, 37.67], [7.64, 8.43, 36.92], [6.63, 0.34, 35.11], [7.64, 8.43, 34.38], [7.14, 1.85, 33.33], [8.15, 9.94, 32.61], [7.14, 1.84, 30.81], [8.15, 9.93, 30.04], [6.65, 0.3, 29.1], [7.8, 8.39, 28.17], [3.09, 9.94, 39.42], [4.11, 7.92, 38.65], [2.59, 8.43, 37.67], [3.6, 6.4, 36.92], [2.59, 8.43, 35.11], [3.6, 6.4, 34.38], [3.09, 9.94, 33.33], [4.1, 7.92, 32.59], [3.08, 9.94, 30.77], [4.1, 7.92, 29.95], [2.57, 8.48, 29.01], [3.42, 6.36, 28.1], [2.08, 6.91, 39.42], [3.09, 4.89, 38.65], [1.58, 5.39, 37.67], [2.59, 3.37, 36.92], [1.58, 5.39, 35.11], [2.59, 3.37, 34.38], [2.08, 6.91, 33.33], [3.09, 4.9, 32.6], [2.07, 6.92, 30.74], [3.09, 4.89, 30.01], [1.52, 5.35, 29.08], [2.61, 3.35, 28.15], [1.07, 3.88, 39.42], [2.08, 1.85, 38.65], [0.57, 2.36, 37.67], [1.58, 0.34, 36.92], [0.57, 2.36, 35.11], [1.58, 0.34, 34.38], [1.07, 3.88, 33.33], [2.08, 1.86, 32.61], [1.08, 3.88, 30.8], [2.08, 1.86, 30.04], [0.55, 2.39, 29.09], [1.51, 0.46, 28.13], [6.13, 8.93, 39.42], [7.14, 6.91, 38.65], [5.62, 7.41, 37.67], [6.63, 5.39, 36.92], [5.62, 7.42, 35.11], [6.63, 5.39, 34.38], [6.13, 8.93, 33.33], [7.14, 6.91, 32.59], [6.13, 8.91, 30.76], [7.14, 6.91, 30.0], [5.63, 7.41, 28.98], [6.71, 5.34, 28.21], [5.12, 5.9, 39.42], [6.13, 3.88, 38.65], [4.61, 4.38, 37.67], [5.62, 2.36, 36.92], [4.61, 4.38, 35.11], [5.62, 2.36, 34.38], [5.12, 5.9, 33.33], [6.12, 3.88, 32.6], [5.11, 5.91, 30.74], [6.13, 3.88, 30.07], [4.63, 4.38, 29.05], [5.65, 2.31, 28.34], [4.11, 2.86, 39.42], [5.12, 0.84, 38.65], [3.6, 1.35, 37.67], [4.61, 9.44, 36.92], [3.6, 1.35, 35.11], [4.61, 9.44, 34.38], [4.1, 2.87, 33.33], [5.11, 0.84, 32.6], [4.09, 2.88, 30.79], [5.12, 0.84, 30.1], [3.61, 1.36, 29.08], [4.63, 9.5, 28.28]], "relaxed_positions_A": [[8.97, 1.0, 6.66], [1.14, 9.11, 6.66], [8.58, 6.89, 7.88], [1.54, 3.21, 7.88], [6.22, 2.24, 7.56], [3.9, 7.87, 7.56], [0.0, 10.11, 7.5], [3.36, 2.31, 8.07], [6.75, 7.79, 8.06], [1.97, 7.25, 7.49], [8.15, 2.86, 7.5], [9.19, 9.02, 8.57], [0.92, 1.1, 8.57], [2.46, 5.1, 8.73], [7.65, 5.0, 8.73], [3.31, 10.02, 9.19], [6.8, 0.09, 9.19], [4.95, 3.21, 9.14], [5.17, 6.89, 9.14], [1.92, 8.06, 9.47], [8.2, 2.05, 9.48], [9.6, 6.61, 9.81], [0.51, 3.51, 9.81], [4.98, 8.79, 10.06], [5.13, 1.32, 10.06], [6.86, 6.84, 10.77], [3.25, 3.27, 10.77], [9.95, 1.7, 10.74], [0.16, 8.41, 10.74], [8.11, 5.15, 10.79], [2.0, 4.96, 10.79], [7.62, 9.94, 11.14], [2.49, 0.17, 11.14], [3.97, 6.05, 11.55], [6.15, 4.06, 11.55], [3.29, 1.82, 12.39], [6.83, 8.29, 12.39], [1.35, 7.56, 12.42], [8.76, 2.56, 12.42], [5.06, 5.06, 12.54], [8.76, 7.56, 12.67], [1.35, 2.56, 12.67], [6.83, 1.82, 12.7], [3.29, 8.29, 12.7], [4.03, 4.03, 13.57], [6.08, 6.08, 13.57], [7.61, 0.12, 13.89], [2.5, 9.99, 13.89], [8.29, 4.9, 14.31], [1.82, 5.21, 14.31], [9.96, 8.34, 14.37], [0.15, 1.77, 14.37], [7.04, 3.08, 14.52], [3.08, 7.04, 14.52], [4.93, 1.35, 15.04], [5.18, 8.76, 15.04], [9.99, 3.71, 15.1], [0.12, 6.4, 15.1], [1.98, 1.98, 15.62], [8.13, 8.13, 15.62], [4.9, 6.83, 15.77], [5.21, 3.29, 15.77], [3.23, 0.15, 15.83], [6.88, 9.96, 15.83], [2.56, 4.93, 16.25], [7.56, 5.18, 16.25], [9.09, 1.02, 16.58], [1.02, 9.09, 16.58], [8.34, 6.88, 17.45], [1.77, 3.23, 17.45], [6.4, 2.5, 17.48], [3.71, 7.61, 17.48], [0.0, 0.0, 17.6], [3.71, 2.5, 17.72], [6.4, 7.61, 17.72], [1.77, 6.88, 17.75], [8.34, 3.23, 17.75], [9.09, 9.09, 18.62], [1.02, 1.02, 18.62], [2.56, 5.18, 18.95], [7.56, 4.93, 18.95], [3.23, 9.96, 19.37], [6.88, 0.15, 19.37], [4.9, 3.29, 19.42], [5.21, 6.83, 19.42], [1.98, 8.13, 19.58], [8.13, 1.98, 19.58], [9.99, 6.4, 20.1], [0.12, 3.71, 20.1], [4.93, 8.76, 20.16], [5.18, 1.35, 20.16], [7.04, 7.04, 20.68], [3.08, 3.08, 20.68], [9.96, 1.77, 20.83], [0.15, 8.34, 20.83], [8.29, 5.21, 20.89], [1.82, 4.9, 20.89], [7.62, 9.91, 21.31], [2.42, 0.1, 21.26], [4.26, 6.17, 21.54], [5.84, 3.75, 21.8], [3.18, 1.84, 22.52], [6.92, 8.2, 22.49], [1.42, 7.56, 22.47], [8.66, 2.78, 22.27], [5.0, 5.07, 22.7], [8.82, 7.51, 22.96], [1.24, 2.42, 23.04], [6.83, 1.97, 22.74], [3.35, 8.3, 22.64], [3.57, 4.32, 23.44], [6.4, 5.84, 23.49], [9.43, 0.07, 23.91], [0.92, 9.94, 26.23], [8.27, 4.92, 24.5], [2.15, 5.5, 24.76], [0.16, 8.41, 24.56], [0.24, 1.7, 24.97], [7.25, 3.08, 24.55], [3.54, 6.98, 24.35], [4.43, 1.88, 24.61], [2.51, 9.9, 23.99], [10.01, 4.28, 26.2], [1.87, 6.92, 26.62], [2.19, 1.94, 26.56], [9.2, 7.77, 26.63], [5.44, 7.4, 26.19], [5.2, 3.6, 25.74], [3.63, 0.29, 25.73], [6.97, 0.47, 26.13], [3.11, 4.66, 26.54], [7.4, 5.12, 26.37], [0.06, 0.79, 39.36], [1.07, 8.88, 38.59], [9.67, 9.38, 37.62], [0.57, 7.36, 36.86], [9.67, 9.38, 35.06], [0.57, 7.36, 34.33], [0.06, 0.79, 33.27], [1.07, 8.87, 32.54], [0.08, 0.78, 30.72], [1.07, 8.88, 29.9], [9.7, 9.41, 28.99], [0.54, 7.34, 28.03], [9.16, 7.86, 39.36], [0.06, 5.84, 38.59], [8.66, 6.35, 37.62], [9.67, 4.33, 36.86], [8.66, 6.35, 35.06], [9.67, 4.33, 34.33], [9.16, 7.87, 33.27], [0.06, 5.84, 32.54], [9.16, 7.86, 30.7], [0.05, 5.82, 29.96], [8.67, 6.3, 28.99], [9.69, 4.28, 28.04], [8.15, 4.83, 39.36], [9.16, 2.81, 38.59], [7.65, 3.31, 37.62], [8.66, 1.29, 36.86], [7.65, 3.31, 35.06], [8.66, 1.29, 34.33], [8.15, 4.83, 33.27], [9.16, 2.81, 32.55], [8.15, 4.83, 30.71], [9.17, 2.81, 30.0], [7.66, 3.29, 28.97], [8.66, 1.29, 28.28], [7.14, 1.8, 39.36], [8.15, 9.89, 38.59], [6.64, 0.28, 37.62], [7.65, 8.37, 36.86], [6.63, 0.28, 35.06], [7.64, 8.37, 34.33], [7.14, 1.8, 33.27], [8.15, 9.88, 32.54], [7.14, 1.8, 30.74], [8.15, 9.88, 29.97], [6.64, 0.26, 29.05], [7.81, 8.36, 28.08], [3.1, 9.89, 39.36], [4.11, 7.86, 38.59], [2.59, 8.37, 37.62], [3.6, 6.35, 36.86], [2.59, 8.37, 35.06], [3.6, 6.35, 34.33], [3.09, 9.89, 33.27], [4.1, 7.87, 32.53], [3.09, 9.88, 30.71], [4.1, 7.87, 29.91], [2.57, 8.4, 28.94], [3.42, 6.31, 28.03], [2.08, 6.85, 39.36], [3.1, 4.83, 38.59], [1.58, 5.34, 37.62], [2.59, 3.31, 36.86], [1.58, 5.34, 35.06], [2.59, 3.31, 34.33], [2.08, 6.85, 33.27], [3.09, 4.84, 32.54], [2.07, 6.86, 30.68], [3.09, 4.83, 29.91], [1.52, 5.3, 28.99], [2.66, 3.28, 28.02], [1.07, 3.82, 39.36], [2.08, 1.8, 38.59], [0.57, 2.3, 37.62], [1.58, 0.28, 36.86], [0.57, 2.3, 35.06], [1.58, 0.28, 34.33], [1.07, 3.82, 33.27], [2.09, 1.8, 32.55], [1.08, 3.82, 30.71], [2.09, 1.8, 29.94], [0.56, 2.32, 28.97], [1.53, 0.36, 28.01], [6.13, 8.88, 39.36], [7.14, 6.85, 38.59], [5.62, 7.36, 37.62], [6.63, 5.34, 36.86], [5.62, 7.36, 35.06], [6.63, 5.34, 34.33], [6.13, 8.88, 33.27], [7.14, 6.85, 32.54], [6.13, 8.86, 30.71], [7.14, 6.86, 29.92], [5.64, 7.36, 28.92], [6.67, 5.3, 28.12], [5.12, 5.84, 39.36], [6.13, 3.82, 38.59], [4.61, 4.32, 37.62], [5.62, 2.3, 36.86], [4.61, 4.33, 35.06], [5.62, 2.3, 34.33], [5.12, 5.84, 33.27], [6.13, 3.83, 32.54], [5.11, 5.86, 30.68], [6.13, 3.82, 29.97], [4.61, 4.34, 28.97], [5.62, 2.27, 28.24], [4.11, 2.81, 39.36], [5.12, 0.79, 38.59], [3.6, 1.29, 37.62], [4.61, 9.38, 36.86], [3.6, 1.29, 35.06], [4.61, 9.38, 34.33], [4.11, 2.81, 33.27], [5.11, 0.78, 32.55], [4.1, 2.82, 30.73], [5.12, 0.79, 30.01], [3.6, 1.3, 29.01], [4.6, 9.43, 28.2]], "largest_force_eV_per_A": 0.079}, "notes_on_the_results": {"warnings": ["The joined cell has rearranged, moving an atom of O in Bi₁₂GeO₂₀ by 3.1 Å, and another search could end elsewhere.", "The crystals have begun to react or mix, and the values include that. These atoms have lost at least half of their shortest bonds to their own crystal, and are bonded to the other: 3 O of Bi₁₂GeO₂₀ (from Bi to Ta) and 2 Bi of Bi₁₂GeO₂₀ (from O to Ta).", "Alone, the slab of Bi₁₂GeO₂₀ has rearranged, moving an atom of O by 2.0 Å. Its bare levels are that slab's, and the work is measured against it.", "The comparison with measurements had no search of the whole zone, and took every spin–orbit shift from r²SCAN, so it doesn't test how the edges of Bi₁₂GeO₂₀ are found here."]}, "run_times": ["structure search with the learned potential PET-MAD and D3 (252 atoms): 1,523 s on 16 vCPUs (AMD EPYC).", "r²SCAN+rVV10 potentials and edges of a bulk crystal in our DFT code (33 atoms): 10 s on 16 vCPUs (AMD EPYC).", "HSE06 band edges of a bulk crystal in our DFT code (33 atoms): 19 s on 60 vCPUs (AMD EPYC).", "r²SCAN+rVV10 relaxation of a slab in our DFT code, 7 runs (120 to 252 atoms): 100 to 1,587 s each on 16 vCPUs (AMD EPYC).", "r²SCAN+rVV10 single point of a slab in our DFT code, 3 runs (252 atoms): 423 to 632 s each on 60 vCPUs (AMD EPYC, Intel Xeon).", "r²SCAN+rVV10 single point of a slab in our DFT code, 4 runs (120 to 132 atoms): 82 to 195 s each on 16 vCPUs (AMD EPYC).", "HSE06 band edges of Bi₁₂GeO₂₀, at listed points and over the zone, in our DFT code (33 atoms): 41 s on 16 vCPUs (AMD EPYC).", "HSE06 band edges of Bi₁₂GeO₂₀ over the zone, without and with spin–orbit coupling, each started from r²SCAN, in our DFT code (33 atoms): 782 s on 16 vCPUs (Intel Xeon)."]}